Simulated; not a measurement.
{"material": "Fd-3m Pd₁₃Te₃(100) on F-43m AlP(100)", "family": "metals on semiconductors and insulators", "design": {"substrate": "AlP", "film": "Pd13Te3", "fit": 1}, "method": "One abrupt interface between two stoichiometric slabs in vacuum, at 0 K, with the film strained to the substrate. Indices are on the axes of each space group's standard setting. Each crystal was relaxed beforehand in r²SCAN+rVV10 in VASP. The learned potential PET-MAD ranked its faces and endings, and with D3 chose the arrangement, and but for magnetic metals and some other magnets set the film's thinning and inner displacements and each slab's far face, which DFT holds as they are. r²SCAN+rVV10 in our DFT code (PAW, 480 eV, dipole correction) relaxed up to 6 Å on each side of the interface, and the same atoms of each slab alone, for up to three pairs of endings. The values are those of the pair with the highest work of separation less the cost of its two cuts, which is the potential's less what the bare slabs gain in DFT. Band edges are those of the unstrained bulk crystals in HSE06, plus any spin–orbit shift from r²SCAN in VASP, lined up by the atoms' potentials in each slab's middle, and followed to the interface along any field there.", "check_against_measurements": {"summary": "The barriers were compared with published measurements on 249 pairs, whatever face was measured and with a pair's two barriers related by its measured gap, and were 0.45 eV off for electrons and 0.53 for holes (root mean square), with the largest misses on wide gaps. Their differences between two substrates under one metal beat predicting none, though for electrons only narrowly without the gaps of over 5 eV, but those between two metals on one substrate didn't: they were 0.44 eV off against 0.38, though 70% of those measured at 0.2 eV or more had the right sign. The works were compared with those of 62 pairs, mostly from liquid drops on ceramics or glass and then raised by 28% (the median by which the solid metals' calculated surface energies exceed their liquids' measured surface tensions), and were 0.76 J/m² too high on average, most of all on nitrides, SiC and diamond, and their differences were worse than predicting none (1.04 against 0.54 J/m²). The dipole is unchecked. Where two metals' barriers were calculated to differ by 0.65 eV or more, the measured difference was typically a third of that, so a ranking of metals is the calculation's, and may not hold in real contacts. The 25 electron barriers that were calculated at 0.6 eV or less, with 1.5 eV or more for holes, were 0.5 eV too low on average. About a fifth of the library was added after this comparison: most of its magnets, ordered alloys and semimetals, every crystal of over 24 atoms, and those with Pr, Nd or a noble gas. Eleven electron barriers with those metals, seven of them Cr's, were then 0.77 eV off, or 0.43 without Cr on BN, which was 2.2 eV too low. Three more were stopped unfinished.", "properties": {"electron barrier": {"bar": "missed, with an error in a change of substrate of 0.63 eV, against a bar of 0.40 and 1.31 for predicting no change", "least_change_taken_as_resolved": "0.65 eV"}, "hole barrier": {"bar": "missed, with an error in a change of substrate of 0.80 eV, against a bar of 0.40 and 1.71 for predicting no change", "least_change_taken_as_resolved": "0.8 eV"}}, "failed": {"a barrier's change between two metals on one substrate": "an error of 0.44 eV, against a bar of 0.40 and 0.38 for predicting no change", "work of separation": "an error in a change of 1.04 J/m², against a bar of 0.45 and 0.54 for predicting no change"}}, "known_limit": "Against measurements of liquid metals on crystals with a gap, this method's works of separation did worse than predicting no change. They are those of ideal, clean faces, and can be many times the measured ones, above all on diamond, SiC and nitrides. Our DFT code often warns that a k-mesh, which is shifted off Γ, lacks the crystal's symmetry. For 107 bulk crystals with that warning, the HSE06 gaps were within 0.1 eV of VASP's. Its effect on the slabs is untested.", "warnings": ["Only those faces of Pd₁₃Te₃ that have small cells were tried, so it may have one of lower energy.", "Nothing tests how far the two crystals would react in time, or whether this interface could be grown. Other faces, endings or oxygen contents can give very different values."], "caution": "Some of these results are doubtful; see the notes after them.", "substrate": {"formula": "AlP", "space_group": "F-43m", "lattice_lengths_A": [5.464, 5.464, 5.464], "face": "(100)", "cells_in_the_ending": 2, "outer_planes_before_relaxing": "Al, P₂ at 1.4 Å, Al₂ at 2.7 Å", "on_the_relaxed_bare_face": "each element's outermost atom lies at a depth of 0.0 Å for Al and 0.0 Å for P", "hse06_gap_eV": 2.27, "r2scan_rvv10_gap_without_spin_orbit_coupling_eV": 1.86, "spin_orbit_coupling_included": false, "bare_ionisation_energy_eV": 6.11, "bare_electron_affinity_eV": 3.84}, "film": {"formula": "Pd13Te3", "space_group": "Fd-3m", "lattice_lengths_A": [12.745, 12.745, 12.745], "face": "(100)", "cells_in_the_ending": 1, "outer_planes_before_relaxing": "Pd₆Te, Pd at 0.3 Å, Pd₆Te₂ at 1.8 Å", "on_the_relaxed_bare_face": "each element's outermost atom lies at a depth of 0.0 Å for Te and 0.5 Å for Pd", "note": "The lattice lengths are the unstrained crystal's, and the bare levels the strained film's.", "bare_work_function_eV": 4.79}, "fit": "2 cells of Pd₁₃Te₃(100) on 10 of AlP(100), with [010] along [02-1], in 149.3 Å² and 268 atoms; the film is strained by −4.1% and −4.1% in the plane and +7.7% along its normal", "values": {"electron_barrier_eV": 0.94, "hole_barrier_eV": 1.33, "work_of_separation_J_per_m2": 2.73, "shortest_distance_across_A": 2.28, "interface_dipole_eV": 0.01}, "standard_errors": {}, "definitions": {"electron_barrier_eV": "The substrate's conduction edge less the Fermi level.", "hole_barrier_eV": "The Fermi level less the substrate's valence edge.", "work_of_separation_J_per_m2": "The energy to part the interface into two relaxed slabs, with the film still strained.", "shortest_distance_across_A": "The shortest distance between an atom of the substrate and one of the film.", "interface_dipole_eV": "How far joining raises the film's levels against the substrate's, from where a common vacuum level puts them."}, "search": ["the learned potential PET-MAD, with D3's dispersion, relaxed 128 placings of 6 pairs of endings, and has a work of separation of 2.79 J/m² for this one", "AlP(100) is made neutral by a partly filled outer plane, and ends, before relaxing and in 2 cells of its face, in Al, P₂ at 1.4 Å, Al₂ at 2.7 Å", "Pd₁₃Te₃ ends, before relaxing and in one cell of its face, in Pd₆Te, Pd at 0.3 Å, Pd₆Te₂ at 1.8 Å"], "other_endings": ["in the same DFT with AlP ending in P, Al₂ at 1.4 Å, P₂ at 2.7 Å, which ranks 0.17 J/m² behind: electron barrier 0.96 eV, hole barrier 1.30 eV, dipole −0.84 eV and work of separation 2.85 J/m², with a bare ionisation energy of 6.94 eV for AlP and Pd–P nearest across (its joined cell's furthest atom, of P, moved 1.73 Å; less sure, for a field in a slab, states deep in a bare slab's gap, a rearranged joined cell, a rearranged bare slab and the start of a reaction or of mixing)", "in the same DFT with Pd₁₃Te₃ ending in Pd₃Te, Pd₆Te at 1.7 Å, Pd at 1.9 Å (the cut goes through a plane of Pd₆Te₂, and leaves it partly filled, with Pd₃Te), which ranks 0.39 J/m² behind: electron barrier 1.01 eV, hole barrier 1.25 eV, dipole −0.09 eV and work of separation 2.37 J/m², with a bare work function of 4.77 eV for Pd₁₃Te₃ and Pd–P nearest across (its joined cell's furthest atom, of Pd, moved 2.72 Å; less sure, for a rearranged joined cell, a rearranged bare slab and a slab that may have changed form)"], "bonding": "shortest distance across 2.28 Å (Pd–P, the film's atom first); contacts within 1.17 times their covalent radii and 0.7 Å of both atoms' shortest: Pd–P 14.7 per nm² at 2.28–2.61 Å, Pd–Al 19.4 per nm² at 2.37–2.99 Å, Te–Al 0.7 per nm² at 2.79 Å", "structure": {"cell_A": [[-3.863, 11.59, 0.0], [-11.59, -3.863, 0.0], [0.0, 0.0, 44.8]], "symbols": "Al P P Al Al P P Al Al P P Al Al P P Al Al P P Al Al P P Al Al P P Al Al P P Al Al P P Al Al P P Al Al P P Al Al P P Al Al P P Al Al P P Al Al P P Al Al P P Al Al P P Al Al P P Al Al P P Al Al P P Al Al P P Al Al P P Al Al P P Al Al P P Al Al P P Al Al P P Al Al P P Al Al P P Al Al P P Al Al P P Al Al P P Al Al P P Al Al P P Al Al P P Al Al P P Al Pd Pd Pd Pd Te Te Pd Pd Pd Pd Pd Pd Pd Pd Te Pd Pd Pd Pd Pd Te Te Pd Pd Pd Pd Pd Pd Pd Pd Te Pd Pd Pd Pd Pd Te Te Pd Pd Pd Pd Pd Pd Pd Pd Te Pd Pd Pd Pd Pd Te Te Pd Pd Pd Pd Pd Pd Pd Pd Te Pd Pd Pd Pd Pd Te Te Pd Pd Pd Pd Pd Pd Pd Pd Te Pd Pd Pd Pd Pd Te Te Pd Pd Pd Pd Pd Pd Pd Pd Te Pd Pd Pd Pd Pd Te Te Pd Pd Pd Pd Pd Pd Pd Pd Te Pd Pd Pd Pd Pd Te Te Pd Pd Pd Pd Pd Pd Pd Pd Te Pd", "substrate_atoms": 140, "positions_from_the_learned_potential_A": [[-5.79, 1.93, 7.07], [-9.66, 3.62, 7.04], [-5.79, 4.12, 7.04], [-7.73, 0.0, 8.45], [-7.73, 3.86, 8.45], [-7.74, 5.79, 9.84], [-7.71, 1.93, 9.84], [-9.66, 5.8, 11.22], [-9.66, 1.93, 11.19], [-9.66, 3.86, 12.57], [-5.8, 3.86, 12.57], [-11.59, 3.86, 13.94], [-7.73, 3.86, 13.94], [-7.73, 5.8, 15.3], [-7.73, 1.93, 15.3], [-5.8, 1.93, 16.67], [-9.66, 1.93, 16.67], [-9.66, 3.86, 18.03], [-5.8, 3.86, 18.03], [-11.59, 3.82, 19.42], [-7.71, 3.85, 19.38], [-7.7, 5.81, 20.69], [-7.72, 1.92, 20.74], [-9.55, 5.85, 22.1], [-9.61, 1.88, 22.14], [-9.71, 3.93, 23.47], [-5.86, 3.94, 23.37], [-7.76, 4.02, 24.81], [-9.65, 5.8, 7.07], [-13.52, 7.48, 7.04], [-9.66, 7.98, 7.04], [-11.59, 3.86, 8.45], [-11.59, 7.72, 8.45], [-7.74, -1.93, 9.84], [-11.57, 5.79, 9.84], [-9.66, -1.93, 11.22], [-13.52, 5.79, 11.19], [-13.52, 7.73, 12.57], [-9.66, 7.73, 12.57], [-3.86, 11.59, 13.94], [-11.59, 7.73, 13.94], [-7.73, -1.93, 15.3], [-11.59, 5.8, 15.3], [-9.66, 5.8, 16.67], [-13.52, 5.8, 16.67], [-13.52, 7.73, 18.03], [-9.66, 7.73, 18.03], [-11.6, -3.83, 19.42], [-11.59, 7.7, 19.38], [-7.78, -1.94, 20.71], [-11.52, 5.78, 20.76], [-9.64, -2.05, 22.15], [-13.5, 5.71, 22.06], [-13.62, 7.56, 23.49], [-9.66, 7.77, 23.48], [-11.54, 6.59, 24.54], [-9.65, -1.93, 7.07], [-1.93, 3.62, 7.04], [-9.66, 0.25, 7.04], [-15.45, 7.73, 8.45], [-11.59, -0.0, 8.45], [-11.61, 1.93, 9.84], [-11.57, -1.93, 9.84], [-13.52, 1.93, 11.22], [-1.93, 1.93, 11.19], [-1.93, 3.86, 12.57], [-9.66, -0.0, 12.57], [-3.86, 3.86, 13.94], [-11.59, -0.0, 13.94], [-11.59, 1.93, 15.3], [-11.59, -1.93, 15.3], [-9.66, -1.93, 16.67], [-1.93, 1.93, 16.67], [-1.93, 3.86, 18.03], [-9.66, -0.0, 18.03], [-3.87, 3.86, 19.39], [-11.58, -0.01, 19.41], [-11.59, 1.89, 20.84], [-11.63, -1.91, 20.85], [-1.97, 5.81, 22.17], [-2.01, 2.0, 22.21], [-2.36, 3.94, 23.51], [-9.21, -0.17, 23.51], [-11.02, 1.65, 26.07], [-13.52, 1.93, 7.07], [-5.79, 7.48, 7.04], [-13.52, 4.12, 7.04], [-3.86, 3.86, 8.45], [-3.86, 7.72, 8.45], [-3.88, 9.66, 9.84], [-3.85, 5.79, 9.84], [-5.79, 9.66, 11.22], [-5.8, 5.79, 11.19], [-5.8, 7.73, 12.57], [-13.52, 3.86, 12.57], [-7.73, 7.73, 13.94], [-3.86, 7.73, 13.94], [-3.86, 9.66, 15.3], [-3.86, 5.8, 15.3], [-1.93, 5.8, 16.67], [-5.8, 5.8, 16.67], [-5.8, 7.73, 18.03], [-13.52, 3.86, 18.03], [-7.72, 7.76, 19.37], [-3.87, 7.75, 19.37], [-3.87, 9.66, 20.74], [-3.84, 5.82, 20.72], [-5.85, 9.67, 22.08], [-5.79, 5.86, 22.04], [-5.72, 7.71, 23.44], [-13.36, 3.87, 23.54], [-3.8, 8.63, 24.48], [-5.79, 9.66, 7.07], [-5.79, -0.25, 7.04], [-1.93, 0.25, 7.04], [-7.73, 7.73, 8.45], [-3.86, -0.0, 8.45], [-3.88, 1.93, 9.84], [-7.71, 9.66, 9.84], [-5.79, 1.93, 11.22], [-9.66, 9.66, 11.19], [-5.8, -0.0, 12.57], [-1.93, -0.0, 12.57], [-7.73, -0.0, 13.94], [-3.86, -0.0, 13.94], [-3.86, 1.93, 15.3], [-7.73, 9.66, 15.3], [-5.8, 9.66, 16.67], [-9.66, 9.66, 16.67], [-5.8, -0.0, 18.03], [-1.93, -0.0, 18.03], [-7.74, 0.0, 19.37], [-3.86, 0.0, 19.38], [-3.87, 1.93, 20.75], [-7.78, 9.67, 20.74], [-5.79, 1.95, 22.09], [-5.88, -1.93, 22.06], [-5.68, 0.01, 23.51], [-1.88, 0.0, 23.47], [-8.54, 9.7, 24.81], [-7.98, 7.31, 37.76], [-9.67, 3.91, 37.76], [-10.69, 6.55, 37.58], [-6.95, 4.68, 37.58], [-8.75, 0.75, 37.73], [-12.76, 2.75, 37.73], [-13.63, 5.65, 37.64], [-7.87, -2.16, 37.64], [-3.03, 7.54, 36.06], [-10.76, 1.75, 36.08], [-5.95, 6.73, 36.01], [-11.69, 4.49, 36.01], [-8.0, 2.65, 36.0], [-9.65, 8.57, 36.01], [-12.69, 7.54, 36.22], [-8.82, 5.61, 35.8], [-6.67, 4.54, 34.45], [-10.98, 6.69, 34.45], [-7.86, -2.12, 34.3], [-13.65, 5.61, 34.3], [-9.8, 3.65, 34.31], [-7.84, 7.57, 34.31], [-12.82, 2.78, 34.2], [-8.69, 0.71, 34.2], [-10.75, 1.75, 32.7], [-8.82, 5.61, 32.61], [-9.74, 8.36, 32.61], [-7.91, 2.86, 32.61], [-11.57, 4.69, 32.61], [-6.07, 6.53, 32.61], [-3.03, 7.54, 32.61], [-12.69, 7.54, 32.49], [-6.0, 1.59, 31.01], [-3.92, 5.77, 31.01], [-8.81, 0.79, 30.97], [-12.68, 2.69, 30.85], [-10.65, 6.7, 30.84], [-6.94, 4.73, 30.84], [-7.86, 7.54, 30.72], [-9.77, 3.65, 30.86], [-8.85, 5.48, 28.95], [-12.61, 7.59, 29.24], [-11.67, 4.83, 29.36], [-6.01, 6.52, 28.84], [-9.8, 8.34, 28.78], [-7.79, 2.78, 29.09], [-10.56, 1.8, 29.28], [-3.12, 7.54, 29.04], [-12.37, 2.83, 27.68], [-8.85, 0.76, 27.28], [-9.49, 3.53, 26.89], [-7.38, 8.52, 26.96], [-7.87, -1.93, 27.51], [-13.59, 5.64, 27.62], [-6.44, 4.24, 26.92], [-11.07, 5.94, 26.94], [-12.8, 8.5, 25.44], [-2.59, 6.82, 25.62], [-6.15, 2.03, 24.94], [-10.08, 8.25, 25.86], [-5.59, 6.73, 25.62], [-11.5, 4.06, 24.92], [-8.35, 6.16, 26.51], [-6.16, 9.64, 24.79], [-11.84, -0.42, 37.76], [-1.94, 0.05, 37.76], [-2.97, 2.68, 37.58], [-10.82, -3.05, 37.58], [-4.89, 8.48, 37.73], [-5.03, -1.11, 37.73], [-5.9, 1.79, 37.64], [-4.01, 5.56, 37.64], [-6.89, -0.18, 36.06], [-6.89, 9.47, 36.08], [-9.82, -1.0, 36.01], [-3.96, 0.63, 36.01], [-4.13, 10.37, 36.0], [-1.92, 4.71, 36.01], [-4.96, 3.68, 36.22], [-1.1, 1.75, 35.8], [-10.53, -3.19, 34.45], [-3.25, 2.82, 34.45], [-4.0, 5.61, 34.3], [-5.92, 1.75, 34.3], [-2.08, -0.21, 34.31], [-11.71, -0.16, 34.31], [-5.1, -1.08, 34.2], [-4.83, 8.44, 34.2], [-6.89, 9.47, 32.7], [-1.1, 1.75, 32.61], [-2.02, 4.5, 32.61], [-4.04, 10.59, 32.61], [-3.85, 0.83, 32.61], [-9.94, -1.2, 32.61], [-6.89, -0.18, 32.61], [-4.96, 3.68, 32.49], [-13.73, 5.45, 31.01], [-7.78, -1.96, 31.01], [-5.03, 8.45, 30.86], [-4.97, -1.25, 30.85], [-3.01, 2.69, 30.88], [-10.81, -3.08, 30.87], [-11.71, -0.09, 30.74], [-2.13, -0.27, 30.85], [-1.32, 1.65, 29.06], [-5.01, 3.71, 29.4], [-4.07, 0.79, 29.14], [-9.71, -1.28, 29.27], [-2.24, 4.61, 29.14], [-3.96, 10.47, 29.22], [-6.87, 9.49, 29.29], [-6.91, -0.16, 29.18], [-5.27, -0.82, 26.98], [-4.41, 8.94, 26.85], [-2.33, -0.48, 27.25], [-11.61, -0.12, 27.78], [-3.97, 5.57, 27.44], [-5.97, 1.68, 27.55], [-10.76, -3.11, 27.44], [-3.5, 2.77, 27.2], [-4.2, 4.28, 24.88], [-7.4, -0.6, 24.96], [-3.88, 11.22, 24.85], [-1.5, 4.27, 25.58], [-10.46, -0.72, 25.34], [-3.75, 0.42, 24.88], [-1.24, 1.74, 26.3], [-9.07, 1.88, 24.67]], "relaxed_positions_A": [[-5.79, 1.93, 7.07], [-9.66, 3.62, 7.04], [-5.79, 4.12, 7.04], [-7.73, 0.0, 8.45], [-7.73, 3.86, 8.45], [-7.74, 5.79, 9.84], [-7.71, 1.93, 9.84], [-9.66, 5.8, 11.22], [-9.66, 1.93, 11.19], [-9.66, 3.86, 12.57], [-5.8, 3.86, 12.57], [-11.59, 3.86, 13.94], [-7.73, 3.86, 13.94], [-7.73, 5.8, 15.3], [-7.73, 1.93, 15.3], [-5.8, 1.93, 16.67], [-9.66, 1.93, 16.67], [-9.66, 3.86, 18.03], [-5.8, 3.86, 18.03], [-11.58, 3.83, 19.42], [-7.72, 3.86, 19.38], [-7.7, 5.81, 20.72], [-7.72, 1.93, 20.74], [-9.57, 5.87, 22.13], [-9.62, 1.91, 22.14], [-9.69, 3.97, 23.5], [-5.85, 3.87, 23.39], [-7.75, 4.03, 24.84], [-9.65, 5.8, 7.07], [-13.52, 7.48, 7.04], [-9.66, 7.98, 7.04], [-11.59, 3.86, 8.45], [-11.59, 7.72, 8.45], [-7.74, -1.93, 9.84], [-11.57, 5.79, 9.84], [-9.66, -1.93, 11.22], [-13.52, 5.79, 11.19], [-13.52, 7.73, 12.57], [-9.66, 7.73, 12.57], [-3.86, 11.59, 13.94], [-11.59, 7.73, 13.94], [-7.73, -1.93, 15.3], [-11.59, 5.8, 15.3], [-9.66, 5.8, 16.67], [-13.52, 5.8, 16.67], [-13.52, 7.73, 18.03], [-9.66, 7.73, 18.03], [-11.6, -3.84, 19.43], [-11.59, 7.7, 19.38], [-7.79, -1.95, 20.71], [-11.54, 5.78, 20.77], [-9.66, -2.06, 22.16], [-13.5, 5.72, 22.08], [-13.65, 7.56, 23.51], [-9.69, 7.78, 23.5], [-11.62, 6.64, 24.66], [-9.65, -1.93, 7.07], [-1.93, 3.62, 7.04], [-9.66, 0.25, 7.04], [-15.45, 7.73, 8.45], [-11.59, -0.0, 8.45], [-11.61, 1.93, 9.84], [-11.57, -1.93, 9.84], [-13.52, 1.93, 11.22], [-1.93, 1.93, 11.19], [-1.93, 3.86, 12.57], [-9.66, 0.0, 12.57], [-3.86, 3.86, 13.94], [-11.59, 0.0, 13.94], [-11.59, 1.93, 15.3], [-11.59, -1.93, 15.3], [-9.66, -1.93, 16.67], [-1.93, 1.93, 16.67], [-1.93, 3.86, 18.03], [-9.66, 0.0, 18.03], [-3.86, 3.87, 19.4], [-11.59, -0.01, 19.43], [-11.59, 1.9, 20.83], [-11.63, -1.91, 20.86], [-1.96, 5.83, 22.19], [-1.99, 2.03, 22.27], [-2.34, 3.98, 23.58], [-9.26, -0.15, 23.47], [-11.1, 1.71, 26.09], [-13.52, 1.93, 7.07], [-5.79, 7.48, 7.04], [-13.52, 4.12, 7.04], [-3.86, 3.86, 8.45], [-3.86, 7.72, 8.45], [-3.88, 9.66, 9.84], [-3.85, 5.79, 9.84], [-5.79, 9.66, 11.22], [-5.8, 5.79, 11.19], [-5.8, 7.73, 12.57], [-13.52, 3.86, 12.57], [-7.73, 7.73, 13.94], [-3.86, 7.73, 13.94], [-3.86, 9.66, 15.3], [-3.86, 5.8, 15.3], [-1.93, 5.8, 16.67], [-5.8, 5.8, 16.67], [-5.8, 7.73, 18.03], [-13.52, 3.86, 18.03], [-7.73, 7.74, 19.38], [-3.87, 7.75, 19.39], [-3.88, 9.66, 20.77], [-3.84, 5.82, 20.74], [-5.85, 9.67, 22.12], [-5.78, 5.81, 22.07], [-5.7, 7.68, 23.48], [-13.34, 3.89, 23.57], [-3.79, 8.65, 24.53], [-5.79, 9.66, 7.07], [-5.79, -0.25, 7.04], [-1.93, 0.25, 7.04], [-7.73, 7.73, 8.45], [-3.86, -0.0, 8.45], [-3.88, 1.93, 9.84], [-7.71, 9.66, 9.84], [-5.79, 1.93, 11.22], [-9.66, 9.66, 11.19], [-5.8, 0.0, 12.57], [-1.93, 0.0, 12.57], [-7.73, 0.0, 13.94], [-3.86, 0.0, 13.94], [-3.86, 1.93, 15.3], [-7.73, 9.66, 15.3], [-5.8, 9.66, 16.67], [-9.66, 9.66, 16.67], [-5.8, 0.0, 18.03], [-1.93, 0.0, 18.03], [-7.74, -0.0, 19.38], [-3.86, 0.0, 19.4], [-3.83, 1.93, 20.77], [-7.77, 9.66, 20.75], [-5.78, 1.92, 22.08], [-5.89, -1.95, 22.06], [-5.71, 0.0, 23.49], [-1.91, 0.02, 23.52], [-8.55, 9.67, 24.81], [-7.97, 7.3, 37.78], [-9.67, 3.9, 37.78], [-10.69, 6.53, 37.6], [-6.95, 4.66, 37.6], [-8.75, 0.74, 37.75], [-12.75, 2.74, 37.75], [-13.63, 5.64, 37.66], [-7.87, -2.18, 37.66], [-3.02, 7.53, 36.08], [-10.75, 1.73, 36.11], [-5.95, 6.72, 36.03], [-11.68, 4.48, 36.03], [-7.99, 2.63, 36.02], [-9.64, 8.56, 36.03], [-12.68, 7.53, 36.24], [-8.82, 5.6, 35.82], [-6.66, 4.52, 34.47], [-10.97, 6.67, 34.47], [-7.85, -2.13, 34.32], [-13.64, 5.6, 34.32], [-9.8, 3.64, 34.33], [-7.84, 7.55, 34.33], [-12.82, 2.77, 34.22], [-8.68, 0.7, 34.22], [-10.75, 1.73, 32.72], [-8.82, 5.6, 32.63], [-9.74, 8.35, 32.63], [-7.9, 2.84, 32.63], [-11.57, 4.68, 32.63], [-6.07, 6.52, 32.63], [-3.02, 7.53, 32.63], [-12.68, 7.53, 32.51], [-5.99, 1.57, 31.03], [-3.91, 5.76, 31.03], [-8.82, 0.76, 30.98], [-12.7, 2.67, 30.87], [-10.59, 6.68, 30.84], [-6.92, 4.75, 30.84], [-7.81, 7.58, 30.75], [-9.78, 3.61, 30.89], [-8.83, 5.48, 28.98], [-12.54, 7.57, 29.31], [-11.69, 4.8, 29.4], [-6.02, 6.59, 28.74], [-9.76, 8.3, 28.79], [-7.77, 2.79, 29.11], [-10.42, 1.85, 29.2], [-3.16, 7.53, 29.03], [-12.42, 2.77, 27.79], [-8.82, 0.7, 27.23], [-9.5, 3.52, 26.94], [-7.43, 8.57, 26.99], [-7.86, -1.97, 27.55], [-13.57, 5.63, 27.61], [-6.47, 4.26, 26.95], [-11.0, 5.95, 27.04], [-12.79, 8.74, 25.34], [-2.6, 6.86, 25.67], [-6.18, 2.05, 25.03], [-10.11, 8.24, 25.88], [-5.61, 6.78, 25.68], [-11.48, 4.1, 24.98], [-8.32, 6.16, 26.54], [-6.17, 9.62, 24.78], [-11.83, -0.43, 37.78], [-1.94, 0.04, 37.78], [-2.96, 2.67, 37.6], [-10.81, -3.06, 37.6], [-4.88, 8.47, 37.75], [-5.03, -1.13, 37.75], [-5.9, 1.78, 37.66], [-4.0, 5.55, 37.66], [-6.89, -0.2, 36.08], [-6.89, 9.46, 36.11], [-9.81, -1.01, 36.03], [-3.96, 0.61, 36.03], [-4.13, 10.36, 36.02], [-1.92, 4.7, 36.03], [-4.96, 3.67, 36.24], [-1.09, 1.73, 35.82], [-10.52, -3.21, 34.47], [-3.25, 2.81, 34.47], [-3.99, 5.6, 34.32], [-5.92, 1.73, 34.32], [-2.07, -0.22, 34.33], [-11.7, -0.17, 34.33], [-5.09, -1.1, 34.22], [-4.82, 8.43, 34.22], [-6.89, 9.46, 32.72], [-1.09, 1.73, 32.63], [-2.01, 4.48, 32.63], [-4.04, 10.57, 32.63], [-3.84, 0.81, 32.63], [-9.93, -1.21, 32.63], [-6.89, -0.2, 32.63], [-4.95, 3.66, 32.51], [-13.72, 5.44, 31.03], [-7.78, -1.97, 31.03], [-5.02, 8.4, 30.88], [-4.99, -1.28, 30.84], [-2.99, 2.67, 30.89], [-10.79, -3.12, 30.9], [-11.66, -0.01, 30.74], [-2.13, -0.3, 30.92], [-1.22, 1.58, 29.12], [-4.99, 3.68, 29.41], [-4.01, 0.73, 29.18], [-9.73, -1.35, 29.29], [-2.24, 4.56, 29.16], [-4.01, 10.43, 29.26], [-6.81, 9.53, 29.28], [-6.96, -0.15, 29.18], [-5.38, -0.81, 26.94], [-4.43, 8.97, 26.9], [-2.4, -0.41, 27.17], [-11.58, -0.09, 27.85], [-3.96, 5.49, 27.44], [-5.91, 1.69, 27.61], [-10.62, -3.36, 27.46], [-3.42, 2.62, 27.22], [-4.21, 4.33, 24.91], [-7.47, -0.49, 24.89], [-3.89, 11.21, 24.91], [-1.57, 4.29, 25.71], [-10.56, -0.59, 25.29], [-3.83, 0.41, 24.85], [-1.05, 1.76, 26.4], [-9.16, 1.92, 24.67]], "largest_force_eV_per_A": 0.039}, "notes_on_the_results": {"warnings": ["AlP's bare levels, and so the dipole, are those of its partly filled plane, and may be far from a real surface's. So may the line-up, where the crystals hardly bond.", "The joined cell has rearranged, moving an atom of Al in AlP by 2.2 Å and an atom of Pd in Pd₁₃Te₃ by 1.9 Å, and another search could end elsewhere.", "The crystals have begun to react or mix, and the values include that. These atoms have lost at least half of their shortest bonds to their own crystal, and are bonded to the other: 1 Al of AlP (from P to Pd).", "Alone, the slab of AlP has rearranged, moving an atom of Al by 1.3 Å. Its bare levels are that slab's, and the work is measured against it.", "Alone, the slab of Pd₁₃Te₃ has rearranged, moving an atom of Te by 1.4 Å. Its bare levels are that slab's, and the work is measured against it.", "In the joined cell, through much of the slab of Pd₁₃Te₃, some distances between neighbours have changed by about 0.4 Å beyond any strain, so it may no longer have the structure that is named."]}, "run_times": ["structure search with the learned potential PET-MAD and D3 (268 atoms): 1,243 s on 16 vCPUs (Intel Xeon).", "r²SCAN+rVV10 potentials and edges of a bulk crystal in our DFT code (2 atoms): 12 s on 16 vCPUs (AMD EPYC).", "HSE06 band edges of a bulk crystal in our DFT code (2 atoms): 4 s on 16 vCPUs (AMD EPYC).", "r²SCAN+rVV10 relaxation of a slab in our DFT code, 7 runs (128 to 268 atoms): 73 to 2,627 s each on 16 vCPUs (AMD EPYC, Intel Xeon).", "r²SCAN+rVV10 single point of a slab in our DFT code, 3 runs (268 atoms): 885 to 1,374 s each on 60 vCPUs (Intel Xeon).", "r²SCAN+rVV10 single point of a slab in our DFT code, 4 runs (128 to 140 atoms): 229 to 894 s each on 16 vCPUs (Intel Xeon)."]}